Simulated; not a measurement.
{"what": "One Ar atom of 35 eV hits bare amorphous Al₂O₃, along the normal, as an ion from a plasma would", "aimed_at": "a point 0.1 Å from the middle of the widest gap between the top atoms", "series": "Other records change one of the energy, the projectile, the angle, the aim and the surface.", "method": "Born–Oppenheimer dynamics on r²SCAN forces from plane-wave PAW DFT in VASP, at a cutoff of 400 eV, with the PAW files Al_GW, O_GW_new, H_GW and Ar_GW, the Γ point, Gaussian smearing of 0.08 eV and no dipole correction. Our script moved the atoms by velocity Verlet, with a varying time step. The slab was relaxed in r²SCAN, to forces of 0.03 eV/Å, and starts at rest, with no thermal or zero-point motion. The Ar arrives as a neutral atom with 35 eV far from the surface, and stands for an ion that has been neutralised on its way in. The atoms at the slab's back are on weak springs, with friction and a mass of at least 16 daltons, so that they take up the shock as a deep solid would. Atoms over 6.0 Å to the side of the first contact have a weaker friction, which takes up what would have spread sideways, unless the projectile has touched them or they're off their sites. Spin-polarised states are tried as atoms come loose. They're also tried every 70 steps while a bond is broken. From 235 fs on, up to 32 more trials come every four steps while a recoil of B, C, N, O, S, Se, Mo or W that has been torn from its bonds has no moment, or has come back with a high spin (when a lower one is tried), and up to 20 of them every ten steps while a bond is broken and there's no spin. A torn recoil counts as loose. If a trial's state is lower, and the atom or group that gains the moment is loose, that gets the difference back as motion, having been pulled back by too high a state. Otherwise the difference is lost. Whatever comes clear of the slab is taken out of the cell, and its energy is corrected for the rest of its way by calculating it and the slab apart. The run ends 60 fs after the last atom had 1 eV or was on its way out, or at a limit of time or steps. It goes on for up to 510 fs after the hardest collision while a halogen, or a projectile heavier than He, is driven in and most of the energy is potential, since it may then rebound. If a bond has changed, an atom other than H is over 2 Å from its place, or the slab has gained or lost an atom, it's then relaxed with its back held, which is a sudden quench.", "surface": "The slab was cut from a glass that the learned potential PET-MAD-S 1.6 quenched from the melt, and that r²SCAN+rVV10 relaxed to zero stress. Its lower part is held, and carries three split water molecules. That potential placed the water, and annealed the slab, and r²SCAN+rVV10 then chose among several forms. This is one patch of 1.1 nm² of one glass, whose sites differ from each other and from other patches'. For this impact it was repeated sideways, to 2 times the area. The cell is Al₇₂O₁₁₄H₁₂, over 222 Å², and 10.1 Å thick. Here only 60 atoms count as its back, and the rest are free.", "known_errors": "This is one trajectory, and no yield or mean. The first collision changes smoothly with the aim and the energy, but what leaves and what damage stays can change wholly with a shift of a few tenths of an Å, as a real surface's vibrations would bring. The surface is undamaged, where one under a plasma is soon disordered. The electrons stay in their ground state, so an ion's neutralisation energy and any heating of the electrons are left out. Along the part of its path that lies no more than 1 Å outside the slab, Lindhard and Scharff's formula puts the projectile's loss to them at 2.0 eV (6% of its energy), which is only a rough guide for so slow an atom, and ignores the slab's gap, which should lessen it. The usual cells' sizes and frictions were tested with the learned potential NEP89 and a ZBL repulsion, on 780 impacts of Ar at 25 to 75 eV on 13 surfaces, against cells of about 800 to 1,500 atoms, which for the amorphous ones were wider but no deeper. The projectile's fate was the same in 97%, and the energy that it kept differed by a mean 0.4% of the impact's. Where either cell lost an atom off its top, both lost as many in about 70%. The counts of broken bonds differed by 28% of their mean. This sort of impact hasn't been checked against measurements.", "depths": "Depths count down from the host's top, which is the highest atom of its own elements in the slab at rest, outside any loose molecule, and are negative above that. Bonds are judged by distance.", "first_atoms_near_the_line_of_flight_in_r²SCAN": [{"atom": "O", "depth_Å": 1.58, "off_the_line_by_Å": 0.6, "bonded_to": "3 Al", "its_shortest_bond_Å": 1.78, "Bader_charge_e": -1.67}, {"atom": "Al", "depth_Å": 1.72, "off_the_line_by_Å": 1.78, "bonded_to": "4 O", "its_shortest_bond_Å": 1.7, "Bader_charge_e": 2.48}, {"atom": "Al", "depth_Å": 2.24, "off_the_line_by_Å": 1.63, "bonded_to": "4 O", "its_shortest_bond_Å": 1.76, "Bader_charge_e": 2.48}, {"atom": "O", "depth_Å": 6.1, "off_the_line_by_Å": 1.98, "bonded_to": "3 Al", "its_shortest_bond_Å": 1.74, "Bader_charge_e": -1.66}], "outcome_in_r²SCAN": "The Ar is reflected, and keeps 2.91 eV (8.3% of its energy). Nothing else leaves within 299 fs. Once relaxed, atoms of the slab that have moved by over 1 Å: 2 Al and 3 O (the deepest began 3.9 Å beneath the host's top), of which 2 took a like atom's place. The furthest move is 2.45 Å. Bonds between its remaining atoms that are broken: 6 Al–O. New ones: 12 Al–O (1.83 to 2.20 Å).", "the_trajectory_in_r²SCAN": {"fs": 299, "steps": 132, "the_projectile's_greatest_depth_Å": 2.44, "its_closest_approaches_Å": {"Al": 2.04, "O": 1.59}, "what_came_clear": [{"what": "Ar", "through": "the top", "clear_after_fs": 240, "kinetic_energy_far_away_eV": 2.91, "degrees_from_the_normal": 21, "turned_by_degrees": 159, "cost_of_the_rest_of_its_way_when_taken_out_eV": 0.02}], "greatest_kinetic_energy_of_one_of_the_slab's_atoms_eV": {"Al": {"in_the_trajectory": 2.84, "from_a_head-on_collision_of_two_free_atoms": 33.69}, "O": {"in_the_trajectory": 11.99, "from_a_head-on_collision_of_two_free_atoms": 28.59}}, "where_the_energy_is_at_the_end_eV": {"the_motion_of_all_that_left": 2.92, "the_motion_of_all_that_stayed": 7.63, "potential_energy": 12.97, "taken_up_by_friction": 11.89, "lost_by_the_total's_error": -0.41}, "some_steps": {"columns": ["fs", "the projectile's depth, Å", "its kinetic energy, eV", "its nearest atom, Å", "the slab's kinetic energy, eV", "the potential energy, eV"], "rows": [[1.0, -1.72, 35.03, "O 3.35", 0.0, -0.03], [6.0, -1.07, 34.86, "O 2.71", 0.0, 0.14], [11.0, -0.43, 33.13, "O 2.11", 0.05, 1.81], [16.1, 0.19, 24.77, "O 1.65", 1.77, 8.48], [18.3, 0.41, 19.57, "O 1.59", 4.61, 10.85], [23.0, 0.8, 11.84, "O 1.77", 11.99, 11.16], [32.8, 1.36, 7.47, "Al 2.04", 12.9, 14.67], [45.5, 1.87, 3.24, "O 2.06", 12.71, 19.12], [101.2, 2.44, 1.41, "O 2.42", 11.2, 21.43], [148.7, 1.62, 2.1, "O 2.60", 11.5, 18.12], [202.8, -0.2, 2.98, "O 3.39", 10.75, 14.65], [237.3, -1.42, 2.94, "O 3.71", 8.86, 14.62], [279.1, null, null, null, 9.54, 11.92]]}}, "the_hardest_collision": {"about": "The step with the greatest force on the projectile, before anything had left. Its potential energy counts from the slab at rest and the projectile far away, and is a single point in each method on r²SCAN's structures.", "fs": 18.3, "depth_Å": 0.41, "nearest_atom": "O", "distance_Å": 1.59, "r²SCAN_force_eV_per_Å": 28.5, "the_projectile's_kinetic_energy_eV": 19.57, "potential_energy_eV": {"r²SCAN": 10.85, "r²SCAN+rVV10": 10.68, "PBEsol": 10.27, "RPBE": 11.35}, "the_methods'_spread": "1.08 eV, which is 3% of the impact's energy", "potential_energy_in_tests_eV": {"r²SCAN with more k-points": 10.85}}, "afterwards": {"about": "The slab was relaxed in r²SCAN to forces of 0.04 eV/Å, which can leave a few tenths of an eV of strain. The lasting energy is that of this slab, and of each atom or group that was taken out, relaxed and at rest, over the untouched slab's and the free projectile's. The other methods' are single points on r²SCAN's structures.", "lasting_energy_eV (negative is downhill)": {"r²SCAN": 2.17, "r²SCAN+rVV10": 2.04, "PBEsol": 1.75, "RPBE": 2.6}, "methods_on_its_sign": "they agree", "starting_places_with_no_like_atom_within_1_Å": "2 Al and 1 O", "the_furthest_moves_of_over_1_Å": ["O from -0.58 0.14 -1.58 to -1.20 -1.47 -3.31", "O from -1.11 -1.82 -3.50 to -0.08 -3.60 -3.86", "O from 0.77 -3.96 -3.90 to 2.17 -4.85 -3.45", "Al from 0.34 1.59 -2.24 to 0.79 2.66 -3.09", "Al from -0.74 -1.63 -1.72 to -0.66 -2.91 -2.25"]}, "starting_structure": {"about": "36 atoms at and beneath the first contact, relaxed in r²SCAN. All places are in Cartesian Å, with x and y from the aim, and z from the host's top. The line of flight crosses x = y = 0 at z = -0.49.", "cell": [[10.29, 10.699, 0.0], [-10.437, 10.699, 0.0], [0.0, 0.0, 24.1]], "r²SCAN_gap_on_these_k-points_eV": 4.3, "atoms": ["O 3.11 2.57 -0.64", "O 3.08 -0.71 -0.84", "Al 2.13 4.06 -0.93", "O -2.06 -2.46 -1.05", "Al 3.14 0.95 -1.16", "O 0.50 2.99 -1.18", "O -2.63 2.20 -1.23", "Al -2.80 -3.99 -1.30", "O 0.77 -2.50 -1.46", "O -0.58 0.14 -1.58", "Al -3.20 3.72 -1.69", "Al -0.74 -1.63 -1.72", "Al -0.46 4.39 -1.72", "O 4.78 1.20 -1.85", "Al 2.28 -1.73 -1.92", "Al 0.34 1.59 -2.24", "Al 1.39 -4.01 -2.23", "Al -2.08 0.97 -2.25", "O 3.04 -3.30 -2.26", "O 2.01 1.11 -2.64", "O -3.24 -0.18 -2.85", "O -1.01 1.81 -3.39", "Al -2.98 -2.00 -3.40", "O -0.38 4.29 -3.44", "O -1.11 -1.82 -3.50", "O 1.68 -1.31 -3.60", "O 4.21 -0.29 -3.89", "O 0.77 -3.96 -3.90", "Al 2.52 0.16 -4.06", "Al 0.38 -2.25 -4.39", "Al -1.57 3.28 -4.48", "O 2.04 0.90 -5.54", "O -0.44 2.49 -5.90", "Al 1.30 2.50 -5.96", "O 0.45 -1.93 -6.10", "O -1.56 -0.31 -6.59"]}, "run_times": ["r²SCAN relaxation in VASP (198 atoms): 1,789 s on 32 vCPUs (AMD EPYC).", "single points of a free atom or molecule in VASP, in several spin states (r²SCAN) (1 atoms): 32 s on 16 vCPUs (AMD EPYC).", "a leg of a r²SCAN trajectory in VASP, 3 runs (199 atoms): 7,271 to 7,471 s each on 32 vCPUs (AMD EPYC).", "r²SCAN relaxation in VASP, after an impact (198 atoms): 7,556 s on 32 vCPUs (AMD EPYC).", "single points in VASP (r²SCAN, r²SCAN+rVV10, PBEsol, RPBE), 3 runs (198 to 199 atoms): 434 to 1,133 s each on 32 vCPUs (AMD EPYC, Intel Xeon).", "single points of a free atom or molecule in VASP, in several spin states (r²SCAN, r²SCAN+rVV10, PBEsol, RPBE) (1 atoms): 54 s on 16 vCPUs (AMD EPYC).", "r²SCAN single point in VASP, with Bader's charges by critic2 (198 atoms): 412 s on 32 vCPUs (AMD EPYC).", "single point in VASP (r²SCAN), 2 runs (198 to 199 atoms): 510 to 1,069 s each on 32 vCPUs (AMD EPYC)."]}